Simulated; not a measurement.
{"material": "amorphous Si₈₂Y₁₈ oxynitride with 9% N", "family": "silicate, aluminate and oxynitride glasses", "design": {"Al": 0, "Mg": 0, "Sr": 0, "La": 0, "Y": 18, "Sc": 0, "Ta": 0, "Ti": 0, "nitrogen": 9}, "nominal_atomic_percent": {"Si": 29.0, "Y": 6.37, "O": 58.82, "N": 5.82}, "method": "One small cell of this glass, which a learned potential quenched from the melt. r²SCAN in the DFT code relaxed the atoms without spin, in a cell whose volume the potential had set, and HSE06 was run on the result. A gap lies between a cell's highest filled and lowest empty levels at Γ, so tail and defect states count. The formation energy is from the elements' crystals and O₂ and N₂ molecules, with no correction. The quench is many orders of magnitude faster than any real melt's, and the glass has no hydrogen or pores, so a deposited film may be denser or lighter. This composition may crystallise, unmix or lose nitrogen when it is really melted.", "check_against_measurements": "None of these values has been checked against measurements.", "atoms_in_the_cell": {"N": 5, "O": 48, "Si": 24, "Y": 5}, "shows_crystalline_order": false, "formation_energy_ev_per_atom": -2.834, "r2scan_gap_ev": 3.751, "hse06_gap_ev": 4.699, "relaxation": {"converged": true, "steps": 10, "energy_change_ev": -0.113, "largest_force_left_ev_per_angstrom": 0.014}, "structure_from_the_learned_potential": {"cubic_cell_side_angstrom": 10.525, "positions_angstrom": {"N": [[6.819, 4.515, 7.473], [5.921, 6.717, 2.468], [2.031, 10.345, 9.428], [5.934, 0.311, 2.217], [10.213, 1.211, 4.022]], "O": [[8.807, 8.081, 6.719], [4.113, 8.948, 6.993], [9.119, 3.122, 8.022], [1.769, 4.527, 7.215], [5.451, 4.86, 9.867], [0.979, 5.661, 2.142], [2.276, 5.24, 9.81], [4.144, 4.763, 7.716], [4.483, 8.934, 4.313], [9.435, 0.918, 6.58], [4.762, 0.611, 5.702], [9.729, 4.032, 3.329], [4.05, 8.702, 9.628], [5.512, 6.932, 8.208], [2.204, 6.89, 4.178], [8.005, 4.523, 9.959], [5.523, 4.451, 4.156], [7.687, 2.077, 5.015], [7.48, 8.695, 1.892], [6.478, 9.066, 6.134], [8.75, 6.308, 2.216], [6.563, 2.393, 10.274], [2.867, 6.987, 8.159], [3.884, 1.542, 3.377], [0.689, 7.11, 6.513], [0.522, 8.967, 4.669], [1.161, 2.699, 2.412], [7.734, 7.528, 4.325], [10.231, 6.444, 4.283], [8.692, 0.558, 1.49], [3.617, 5.242, 2.437], [10.483, 7.784, 8.923], [6.255, 4.208, 1.666], [10.069, 0.903, 9.061], [8.418, 9.96, 4.74], [6.904, 10.219, 10.344], [2.76, 7.592, 1.592], [4.167, 2.471, 1.042], [1.204, 10.156, 2.433], [1.323, 2.286, 10.202], [0.926, 3.292, 5.157], [3.748, 10.457, 1.009], [4.819, 0.691, 9.141], [9.283, 5.72, 7.866], [3.329, 2.675, 5.772], [1.542, 1.922, 7.527], [2.134, 0.418, 4.92], [7.397, 1.099, 8.211]], "Si": [[3.485, 1.268, 4.897], [0.886, 10.402, 3.984], [8.834, 0.968, 5.057], [0.822, 7.401, 4.945], [7.489, 7.267, 2.726], [1.199, 1.226, 8.96], [2.702, 5.318, 8.262], [7.307, 10.295, 1.438], [2.414, 6.403, 2.63], [9.919, 7.189, 7.539], [4.984, 9.481, 5.715], [1.865, 3.1, 6.455], [8.305, 4.512, 8.309], [4.552, 1.186, 1.909], [5.379, 5.152, 2.724], [5.583, 5.285, 8.288], [10.01, 5.59, 2.953], [4.243, 7.905, 8.183], [0.25, 2.827, 3.757], [7.9, 8.632, 5.495], [6.595, 3.981, 0.108], [6.403, 0.978, 9.507], [3.646, 10.336, 9.882], [8.973, 1.513, 7.987]], "Y": [[1.719, 7.928, 10.014], [0.172, 1.004, 1.203], [4.785, 8.685, 2.265], [2.472, 3.717, 0.894], [6.023, 3.182, 5.714]]}}, "structure_relaxed_by_dft": {"cubic_cell_side_angstrom": 10.525, "positions_angstrom": {"N": [[6.832, 4.482, 7.486], [5.911, 6.706, 2.514], [2.07, 10.33, 9.363], [5.93, 0.348, 2.284], [10.187, 1.213, 4.017]], "O": [[8.813, 8.099, 6.73], [4.098, 8.932, 6.945], [9.144, 3.123, 8.033], [1.784, 4.52, 7.199], [5.463, 4.875, 9.869], [0.968, 5.663, 2.162], [2.287, 5.224, 9.782], [4.169, 4.738, 7.709], [4.452, 8.922, 4.288], [9.455, 0.92, 6.584], [4.757, 0.599, 5.659], [9.704, 4.033, 3.333], [4.085, 8.706, 9.58], [5.528, 6.917, 8.168], [2.196, 6.928, 4.158], [8.004, 4.53, 9.968], [5.484, 4.425, 4.159], [7.682, 2.09, 5.053], [7.384, 8.713, 1.955], [6.461, 9.052, 6.125], [8.746, 6.319, 2.225], [6.574, 2.397, 10.294], [2.887, 6.974, 8.139], [3.792, 1.51, 3.333], [0.696, 7.121, 6.519], [0.493, 8.97, 4.659], [1.155, 2.705, 2.432], [7.742, 7.532, 4.339], [10.223, 6.434, 4.311], [8.692, 0.531, 1.539], [3.604, 5.237, 2.443], [10.497, 7.778, 8.925], [6.242, 4.206, 1.675], [10.097, 0.906, 9.07], [8.391, 9.975, 4.754], [6.889, 10.235, 10.393], [2.749, 7.579, 1.564], [4.164, 2.485, 1.034], [1.207, 10.181, 2.441], [1.378, 2.259, 10.208], [0.9, 3.299, 5.162], [3.792, 10.461, 0.955], [4.856, 0.717, 9.106], [9.279, 5.731, 7.868], [3.323, 2.656, 5.739], [1.542, 1.933, 7.522], [2.1, 0.413, 4.948], [7.437, 1.09, 8.239]], "Si": [[3.468, 1.242, 4.869], [0.872, 10.408, 3.989], [8.824, 0.974, 5.075], [0.817, 7.408, 4.938], [7.474, 7.266, 2.75], [1.219, 1.221, 8.956], [2.73, 5.301, 8.246], [7.289, 10.32, 1.488], [2.412, 6.408, 2.624], [9.918, 7.195, 7.539], [4.977, 9.471, 5.674], [1.867, 3.094, 6.435], [8.321, 4.502, 8.324], [4.55, 1.194, 1.9], [5.365, 5.144, 2.732], [5.602, 5.269, 8.29], [9.996, 5.593, 2.972], [4.263, 7.9, 8.142], [0.23, 2.831, 3.763], [7.897, 8.634, 5.504], [6.593, 3.987, 0.118], [6.434, 0.986, 9.522], [3.689, 10.346, 9.836], [9.0, 1.512, 7.997]], "Y": [[1.752, 7.944, 9.973], [0.148, 1.031, 1.242], [4.82, 8.693, 2.245], [2.472, 3.716, 0.908], [6.02, 3.183, 5.727]]}}, "run_times": ["a learned potential's quench at 7 K/ps in LAMMPS, 4 melts to a run, 4 runs (399 to 401 atoms): 3,990 to 5,151 s each on 4 vCPUs (AMD EPYC).", "a learned potential's quench of 6 small cells in LAMMPS (82 atoms): 222 s on 4 vCPUs (AMD EPYC).", "r²SCAN relaxation, 6 runs (79 to 82 atoms): 44 to 104 s each on 16 vCPUs (Intel Xeon).", "r²SCAN single point, 6 runs (79 to 82 atoms): 8 to 15 s each on 16 vCPUs (Intel Xeon).", "HSE06 single point, 6 runs (79 to 82 atoms): 17 to 31 s each on 16 vCPUs (Intel Xeon)."]}